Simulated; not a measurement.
{"what": "One Ne atom of 25 eV hits Si(100)-(2×1), with one H on each dimer atom, along the normal, as an ion from a plasma would", "aimed_at": "point 1 of an evenly scattered sequence", "series": "Other records change one of the energy, the projectile, the angle, the aim and the surface.", "method": "Born–Oppenheimer dynamics on r²SCAN forces from plane-wave PAW DFT in VASP, at a cutoff of 400 eV, with the PAW files Si_GW, H_GW and Ne_GW, the Γ point, Gaussian smearing of 0.08 eV and no dipole correction. Our script moved the atoms by velocity Verlet, with a varying time step. The slab was relaxed in r²SCAN, to forces of 0.04 eV/Å, and starts at rest, with no thermal or zero-point motion. The Ne arrives as a neutral atom with 25 eV far from the surface, and stands for an ion that has been neutralised on its way in. The atoms at the slab's back are on weak springs, with friction and a mass of at least 16 daltons, so that they take up the shock as a deep solid would. Atoms over 6.1 Å to the side of the first contact have a weaker friction, which takes up what would have spread sideways, unless the projectile has touched them or they're off their sites. Spin-polarised states are tried as atoms come loose. They're also tried every 70 steps while a bond is broken. If a trial's state is lower, and the atom or group that gains the moment is loose, that gets the difference back as motion, having been pulled back by too high a state. Otherwise the difference is lost. Whatever comes clear of the slab is taken out of the cell, and its energy is corrected for the rest of its way by calculating it and the slab apart. The run ends 60 fs after the last atom had 1 eV or was on its way out, or at a limit of time or steps. It goes on for up to 510 fs after the hardest collision while a halogen, or a projectile heavier than He, is driven in and most of the energy is potential, since it may then rebound. If a bond has changed, an atom other than H is over 2 Å from its place, or the slab has gained or lost an atom, it's then relaxed with its back held, which is a sudden quench.", "surface": "The slab was cut from the bulk crystal, with 7 atomic layers and an H-capped back. The lowest 2 layers and their H are held. This is the flat monohydride, whereas a wafer that was last cleaned in HF is rougher and richer in H. For this impact it was repeated sideways, to 2 times the area and thickened by 2.7 Å of its crystal. The cell is Si₁₄₄H₄₈, over 236 Å², and 13.1 Å thick. Here only 64 atoms count as its back, and the rest are free.", "known_errors": "This is one trajectory, and no yield or mean. The first collision changes smoothly with the aim and the energy, but what leaves and what damage stays can change wholly with a shift of a few tenths of an Å, as a real surface's vibrations would bring. The surface is undamaged, where one under a plasma is soon disordered. The electrons stay in their ground state, so an ion's neutralisation energy and any heating of the electrons are left out. Along the part of its path that lies no more than 1 Å outside the slab, Lindhard and Scharff's formula puts the projectile's loss to them at 1.7 eV (7% of its energy), which is only a rough guide for so slow an atom. The usual cells' sizes and frictions were tested with the learned potential NEP89 and a ZBL repulsion, on 780 impacts of Ar at 25 to 75 eV on 13 surfaces, against cells of about 800 to 1,500 atoms, which for the amorphous ones were wider but no deeper. The projectile's fate was the same in 97%, and the energy that it kept differed by a mean 0.4% of the impact's. Where either cell lost an atom off its top, both lost as many in about 70%. The counts of broken bonds differed by 28% of their mean. This sort of impact hasn't been checked against measurements.", "depths": "Depths count down from the host's top, which is the highest atom of its own elements in the slab at rest, outside any loose molecule, and are negative above that. Bonds are judged by distance.", "first_atoms_near_the_line_of_flight_in_r²SCAN": [{"atom": "Si", "depth_Å": 1.22, "off_the_line_by_Å": 1.92, "bonded_to": "4 Si", "its_shortest_bond_Å": 2.35}, {"atom": "Si", "depth_Å": 2.45, "off_the_line_by_Å": 0.14, "bonded_to": "4 Si", "its_shortest_bond_Å": 2.38}, {"atom": "Si", "depth_Å": 3.84, "off_the_line_by_Å": 1.84, "bonded_to": "4 Si", "its_shortest_bond_Å": 2.37}, {"atom": "Si", "depth_Å": 6.65, "off_the_line_by_Å": 1.81, "bonded_to": "4 Si", "its_shortest_bond_Å": 2.34}], "outcome_in_r²SCAN": "The Ne is reflected, and keeps 1.57 eV (6.3% of its energy). Nothing else leaves within 285 fs. The impact reaches the slab's back, so the slab wasn't relaxed.", "the_trajectory_in_r²SCAN": {"fs": 285, "steps": 157, "the_projectile's_greatest_depth_Å": 1.5, "its_closest_approaches_Å": {"H": 2.45, "Si": 1.22}, "falls_to_a_lower_electronic_state": ["0.18 eV at 96 fs"], "what_came_clear": [{"what": "Ne", "through": "the top", "clear_after_fs": 180, "kinetic_energy_far_away_eV": 1.57, "degrees_from_the_normal": 35, "turned_by_degrees": 145, "cost_of_the_rest_of_its_way_when_taken_out_eV": 0.0}], "greatest_kinetic_energy_of_one_of_the_slab's_atoms_eV": {"Si": {"in_the_trajectory": 14.22, "from_a_head-on_collision_of_two_free_atoms": 24.33}, "H": {"in_the_trajectory": 0.06, "from_a_head-on_collision_of_two_free_atoms": 4.53, "note": "This leaves out the H atoms at the slab's back, which were given a mass of 16 daltons."}}, "where_the_energy_is_at_the_end_eV": {"the_motion_of_all_that_left": 1.57, "the_motion_of_all_that_stayed": 3.88, "potential_energy": 13.03, "taken_up_by_friction": 6.35, "lost_in_changes_of_electronic_state": 0.18, "lost_by_the_total's_error": 0.0}, "some_steps": {"columns": ["fs", "the projectile's depth, Å", "its kinetic energy, eV", "its nearest atom, Å", "the slab's kinetic energy, eV", "the potential energy, eV"], "rows": [[0.8, -2.32, 25.01, "H 2.86", 0.0, -0.01], [5.0, -1.67, 25.0, "H 2.73", 0.0, 0.0], [9.2, -1.02, 24.91, "H 2.74", 0.0, 0.09], [13.5, -0.37, 24.41, "Si 2.50", 0.0, 0.59], [17.8, 0.28, 22.36, "Si 2.16", 0.03, 2.59], [22.4, 0.92, 16.69, "Si 1.56", 0.38, 7.88], [27.1, 1.39, 4.27, "Si 1.22", 4.81, 16.02], [35.1, 1.46, 0.77, "Si 1.87", 15.74, 8.49], [69.8, 0.53, 1.47, "H 2.83", 8.12, 15.39], [105.0, -0.51, 1.46, "H 2.49", 5.08, 17.45], [140.2, -1.61, 1.55, "H 2.59", 3.9, 17.61], [175.4, -2.72, 1.57, "H 3.14", 7.39, 13.19], [217.2, null, null, null, 5.99, 13.19], [259.0, null, null, null, 5.55, 12.37]]}}, "the_hardest_collision": {"about": "The step with the greatest force on the projectile, before anything had left. Its potential energy counts from the slab at rest and the projectile far away, and is a single point in each method on r²SCAN's structures. ", "fs": 27.1, "depth_Å": 1.39, "nearest_atom": "Si", "distance_Å": 1.22, "the_projectile's_kinetic_energy_eV": 4.27, "potential_energy_eV": {"r²SCAN": 16.02, "r²SCAN+rVV10": 15.92, "PBEsol": 15.64, "RPBE": 16.7}, "the_methods'_spread": "1.06 eV, which is 4% of the impact's energy"}, "starting_structure": {"about": "36 atoms at and beneath the first contact, relaxed in r²SCAN. All places are in Cartesian Å, with x and y from the aim, and z from the host's top. The line of flight crosses x = y = 0 at z = 3.39.", "cell": [[10.872, 10.872, 0.0], [-10.872, 10.872, 0.0], [0.0, 0.0, 27.1]], "r²SCAN_gap_on_these_k-points_eV": 1.33, "atoms": ["H 2.71 -0.12 1.39", "H -0.01 -2.83 1.39", "H -0.27 2.87 1.40", "H -2.99 0.15 1.40", "Si -0.65 3.24 0.00", "Si -3.37 0.52 0.00", "Si 4.79 -2.19 0.00", "Si 2.07 -4.91 0.00", "Si 3.08 -0.49 -0.01", "Si 0.37 -3.21 -0.01", "Si -2.35 4.94 -0.01", "Si -5.07 2.23 -0.01", "Si -1.58 1.45 -1.21", "Si 1.14 4.17 -1.21", "Si -4.29 -1.27 -1.21", "Si 3.86 -3.98 -1.21", "Si 1.30 -1.42 -1.22", "Si 4.01 1.30 -1.22", "Si -1.42 -4.14 -1.22", "Si -0.14 0.02 -2.45", "Si 2.58 2.73 -2.45", "Si -2.86 -2.70 -2.45", "Si 2.58 -2.71 -2.71", "Si -2.85 2.73 -2.71", "Si 5.30 0.01 -2.71", "Si -0.14 -5.43 -2.71", "Si 1.22 1.37 -3.84", "Si -1.50 -1.35 -3.84", "Si 3.94 -1.35 -4.03", "Si 1.22 -4.07 -4.03", "Si -1.49 4.09 -4.03", "Si -4.21 1.37 -4.03", "Si 2.55 0.04 -5.29", "Si -0.16 -2.68 -5.29", "Si -0.11 2.70 -5.30", "Si -2.82 -0.02 -5.30"]}, "run_times": ["r²SCAN relaxation in VASP (192 atoms): 1,666 s on 32 vCPUs (AMD EPYC).", "single points of a free atom or molecule in VASP, in several spin states (r²SCAN) (1 atoms): 35 s on 16 vCPUs (AMD EPYC).", "a leg of a r²SCAN trajectory in VASP, 4 runs (193 atoms): 2,520 to 7,622 s each on 32 vCPUs (AMD EPYC, Intel Xeon).", "single points in VASP (r²SCAN, r²SCAN+rVV10, PBEsol, RPBE), 2 runs (192 to 193 atoms): 317 to 525 s each on 32 vCPUs (AMD EPYC).", "single points of a free atom or molecule in VASP, in several spin states (r²SCAN, r²SCAN+rVV10, PBEsol, RPBE) (1 atoms): 72 s on 16 vCPUs (AMD EPYC).", "r²SCAN single point in VASP, with Bader's charges by critic2 (192 atoms): 299 s on 32 vCPUs (Intel Xeon)."]}